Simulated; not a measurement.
{"material": "Pm-3m YPd₃(110) on F-43m BN(110)", "family": "metals on semiconductors and insulators", "design": {"substrate": "BN F-43m", "film": "YPd3", "fit": 1}, "method": "One abrupt interface between two stoichiometric slabs in vacuum, at 0 K, with the film strained to the substrate. Indices are on the axes of each space group's standard setting. Each crystal was relaxed beforehand in r²SCAN+rVV10 in VASP. The learned potential PET-MAD ranked its faces and endings, and with D3 chose the arrangement, and but for magnetic metals and some other magnets set the film's thinning and inner displacements and each slab's far face, which DFT holds as they are. r²SCAN+rVV10 in our DFT code (PAW, 480 eV, dipole correction) relaxed up to 6 Å on each side of the interface, and the same atoms of each slab alone, for up to three pairs of endings. The values are those of the pair with the highest work of separation less the cost of its two cuts, which is the potential's less what the bare slabs gain in DFT. Band edges are those of the unstrained bulk crystals in HSE06, plus any spin–orbit shift from r²SCAN in VASP, lined up by the atoms' potentials in each slab's middle, and followed to the interface along any field there.", "check_against_measurements": {"summary": "The barriers were compared with published measurements on 249 pairs, whatever face was measured and with a pair's two barriers related by its measured gap, and were 0.45 eV off for electrons and 0.53 for holes (root mean square), with the largest misses on wide gaps. Their differences between two substrates under one metal beat predicting none, though for electrons only narrowly without the gaps of over 5 eV, but those between two metals on one substrate didn't: they were 0.44 eV off against 0.38, though 70% of those measured at 0.2 eV or more had the right sign. The works were compared with those of 62 pairs, mostly from liquid drops on ceramics or glass and then raised by 28% (the median by which the solid metals' calculated surface energies exceed their liquids' measured surface tensions), and were 0.76 J/m² too high on average, most of all on nitrides, SiC and diamond, and their differences were worse than predicting none (1.04 against 0.54 J/m²). The dipole is unchecked. Where two metals' barriers were calculated to differ by 0.65 eV or more, the measured difference was typically a third of that, so a ranking of metals is the calculation's, and may not hold in real contacts. The 25 electron barriers that were calculated at 0.6 eV or less, with 1.5 eV or more for holes, were 0.5 eV too low on average. About a fifth of the library was added after this comparison: most of its magnets, ordered alloys and semimetals, every crystal of over 24 atoms, and those with Pr, Nd or a noble gas. Eleven electron barriers with those metals, seven of them Cr's, were then 0.77 eV off, or 0.43 without Cr on BN, which was 2.2 eV too low. Three more were stopped unfinished.", "properties": {"electron barrier": {"bar": "missed, with an error in a change of substrate of 0.63 eV, against a bar of 0.40 and 1.31 for predicting no change", "least_change_taken_as_resolved": "0.65 eV"}, "hole barrier": {"bar": "missed, with an error in a change of substrate of 0.80 eV, against a bar of 0.40 and 1.71 for predicting no change", "least_change_taken_as_resolved": "0.8 eV"}}, "failed": {"a barrier's change between two metals on one substrate": "an error of 0.44 eV, against a bar of 0.40 and 0.38 for predicting no change", "work of separation": "an error in a change of 1.04 J/m², against a bar of 0.45 and 0.54 for predicting no change"}}, "known_limit": "Against measurements of liquid metals on crystals with a gap, this method's works of separation did worse than predicting no change. They are those of ideal, clean faces, and can be many times the measured ones, above all on diamond, SiC and nitrides. Our DFT code often warns that a k-mesh, which is shifted off Γ, lacks the crystal's symmetry. For 107 bulk crystals with that warning, the HSE06 gaps were within 0.1 eV of VASP's. Its effect on the slabs is untested.", "warnings": ["Nothing tests how far the two crystals would react in time, or whether this interface could be grown. Other faces, endings or oxygen contents can give very different values."], "substrate": {"formula": "BN", "space_group": "F-43m", "lattice_lengths_A": [3.611, 3.611, 3.611], "face": "(110)", "cells_in_the_ending": 1, "outer_planes_before_relaxing": "BN, BN at 1.3 Å, BN at 2.6 Å", "on_the_relaxed_bare_face": "each element's outermost atom lies at a depth of 0.0 Å for N and 0.2 Å for B", "hse06_gap_eV": 5.79, "r2scan_rvv10_gap_without_spin_orbit_coupling_eV": 4.96, "spin_orbit_coupling_included": false, "bare_ionisation_energy_eV": 7.94, "bare_electron_affinity_eV": 2.15}, "film": {"formula": "YPd3", "space_group": "Pm-3m", "lattice_lengths_A": [4.083, 4.083, 4.083], "face": "(110)", "cells_in_the_ending": 1, "outer_planes_before_relaxing": "Pd₂, YPd at 1.4 Å, Pd₂ at 2.9 Å", "on_the_relaxed_bare_face": "each element's outermost atom lies at a depth of 0.0 Å for Pd and 1.2 Å for Y", "note": "The lattice lengths are the unstrained crystal's, and the bare levels the strained film's.", "bare_work_function_eV": 4.47}, "fit": "3 cells of YPd₃(110) on 8 of BN(110), with [1-11] along [001], in 73.7 Å² and 224 atoms; the film is strained by +2.1% and +2.1% in the plane and −1.4% along its normal", "values": {"electron_barrier_eV": 2.76, "hole_barrier_eV": 3.04, "work_of_separation_J_per_m2": 1.55, "shortest_distance_across_A": 2.11, "interface_dipole_eV": -0.44}, "standard_errors": {}, "definitions": {"electron_barrier_eV": "The substrate's conduction edge less the Fermi level.", "hole_barrier_eV": "The Fermi level less the substrate's valence edge.", "work_of_separation_J_per_m2": "The energy to part the interface into two relaxed slabs, with the film still strained.", "shortest_distance_across_A": "The shortest distance between an atom of the substrate and one of the film.", "interface_dipole_eV": "How far joining raises the film's levels against the substrate's, from where a common vacuum level puts them."}, "search": ["the learned potential PET-MAD, with D3's dispersion, relaxed 32 placings of 3 pairs of endings, and has a work of separation of 1.62 J/m² for this one", "BN ends, before relaxing and in one cell of its face, in BN, BN at 1.3 Å, BN at 2.6 Å", "YPd₃ ends, before relaxing and in one cell of its face, in Pd₂, YPd at 1.4 Å, Pd₂ at 2.9 Å"], "other_endings": ["in the same DFT with YPd₃ ending in Pd, YPd at 1.4 Å, Pd₂ at 2.9 Å (the cut goes through a plane of Pd₂, and leaves it partly filled, with Pd), which ranks 0.16 J/m² behind: electron barrier 2.49 eV, hole barrier 3.31 eV, dipole −0.61 eV and work of separation 1.48 J/m², with a bare work function of 4.02 eV for YPd₃ and Pd–N nearest across (its joined cell's furthest atom, of Pd, moved 2.46 Å; less sure, for a rearranged joined cell and a rearranged bare slab)", "in the same DFT with YPd₃ ending in YPd, Pd₂ at 1.4 Å, YPd at 2.9 Å, which ranks 0.43 J/m² behind: electron barrier 2.24 eV, hole barrier 3.55 eV, dipole −1.04 eV and work of separation 1.12 J/m², with a bare work function of 3.35 eV for YPd₃ and Pd–N nearest across (its joined cell's furthest atom, of Pd, moved 0.63 Å)"], "bonding": "shortest distance across 2.11 Å (Pd–N, the film's atom first); contacts within 1.17 times their covalent radii and 0.7 Å of both atoms' shortest: Pd–N 8.1 per nm² at 2.11–2.42 Å, Pd–B 10.8 per nm² at 2.23–2.47 Å", "structure": {"cell_A": [[0.0, 7.221, 0.0], [-10.212, 0.0, 0.0], [0.0, 0.0, 38.4]], "symbols": "B N B N B N B N B N B N B N B N B N B N B N B N B N B N B N B N B N B N B N B N B N B N B N B N B N B N B N B N B N B N B N B N B N B N B N B N B N B N B N B N B N B N B N B N B N B N B N B N B N B N B N B N B N B N B N B N B N B N B N B N B N B N B N B N B N B N B N B N B N B N B N B N B N B N B N B N B N B N B N B N B N B N B N B N B N B N B N B N Y Pd Pd Pd Y Pd Pd Pd Y Pd Pd Pd Y Pd Pd Pd Y Pd Pd Pd Y Pd Pd Pd Y Pd Pd Pd Y Pd Pd Pd Y Pd Pd Pd Y Pd Pd Pd Y Pd Pd Pd Y Pd Pd Pd", "substrate_atoms": 176, "positions_from_the_learned_potential_A": [[-7.66, 3.42, 7.28], [-6.38, 2.76, 7.06], [-6.38, 1.8, 8.28], [-7.66, 0.92, 8.3], [-7.66, 7.22, 9.62], [-6.38, 2.71, 9.61], [-6.38, 1.81, 10.87], [-7.66, 0.9, 10.87], [-7.66, 3.61, 12.15], [-6.38, 2.71, 12.15], [-6.38, 1.81, 13.43], [-7.66, 0.9, 13.43], [-7.66, 0.0, 14.7], [-6.38, 2.71, 14.7], [-6.38, 1.81, 15.98], [-7.66, 0.9, 15.98], [-7.66, 7.21, 17.22], [-6.38, 2.71, 17.26], [-6.37, 1.81, 18.54], [-7.66, 0.93, 18.55], [-7.67, 7.07, 19.57], [-6.36, 2.75, 19.84], [-7.66, 7.03, 7.28], [-6.38, 6.38, 7.06], [-6.38, 5.41, 8.28], [-7.66, 4.53, 8.3], [-7.66, 3.61, 9.62], [-6.38, 6.32, 9.61], [-6.38, 5.42, 10.87], [-7.66, 4.51, 10.87], [-7.66, 7.22, 12.15], [-6.38, 6.32, 12.15], [-6.38, 5.42, 13.43], [-7.66, 4.51, 13.43], [-7.66, 3.61, 14.7], [-6.38, 6.32, 14.7], [-6.38, 5.42, 15.98], [-7.66, 4.51, 15.98], [-7.66, 3.61, 17.24], [-6.38, 6.32, 17.25], [-6.38, 5.4, 18.53], [-7.65, 4.53, 18.56], [-7.65, 3.47, 19.64], [-6.4, 6.36, 19.75], [-5.11, 3.42, 7.28], [-3.83, 2.76, 7.06], [-3.83, 1.8, 8.28], [-5.11, 0.92, 8.3], [-5.11, 7.22, 9.62], [-3.83, 2.71, 9.61], [-3.83, 1.81, 10.87], [-5.11, 0.9, 10.87], [-5.11, 3.61, 12.15], [-3.83, 2.71, 12.15], [-3.83, 1.81, 13.43], [-5.11, 0.9, 13.43], [-5.11, 0.0, 14.7], [-3.83, 2.71, 14.7], [-3.83, 1.81, 15.98], [-5.11, 0.9, 15.98], [-5.11, 7.22, 17.23], [-3.83, 2.71, 17.26], [-3.83, 1.79, 18.53], [-5.11, 0.93, 18.54], [-5.12, 7.12, 19.69], [-3.81, 2.74, 19.77], [-5.11, 7.03, 7.28], [-3.83, 6.38, 7.06], [-3.83, 5.41, 8.28], [-5.11, 4.53, 8.3], [-5.11, 3.61, 9.62], [-3.83, 6.32, 9.61], [-3.83, 5.42, 10.87], [-5.11, 4.51, 10.87], [-5.11, 7.22, 12.15], [-3.83, 6.32, 12.15], [-3.83, 5.42, 13.43], [-5.11, 4.51, 13.43], [-5.11, 3.61, 14.7], [-3.83, 6.32, 14.7], [-3.83, 5.42, 15.98], [-5.11, 4.51, 15.98], [-5.1, 3.61, 17.24], [-3.83, 6.32, 17.25], [-3.83, 5.42, 18.55], [-5.1, 4.53, 18.55], [-5.08, 3.49, 19.65], [-3.84, 6.38, 19.76], [-2.55, 3.42, 7.28], [-1.28, 2.76, 7.06], [-1.28, 1.8, 8.28], [-2.55, 0.92, 8.3], [-2.55, 7.22, 9.62], [-1.28, 2.71, 9.61], [-1.28, 1.81, 10.87], [-2.55, 0.9, 10.87], [-2.55, 3.61, 12.15], [-1.28, 2.71, 12.15], [-1.28, 1.81, 13.43], [-2.55, 0.9, 13.43], [-2.55, 0.0, 14.7], [-1.28, 2.71, 14.7], [-1.28, 1.81, 15.98], [-2.55, 0.9, 15.98], [-2.55, 7.22, 17.23], [-1.28, 2.72, 17.25], [-1.27, 1.81, 18.53], [-2.55, 0.93, 18.55], [-2.57, 7.07, 19.58], [-1.25, 2.76, 19.79], [-2.55, 7.03, 7.28], [-1.28, 6.38, 7.06], [-1.28, 5.41, 8.28], [-2.55, 4.53, 8.3], [-2.55, 3.61, 9.62], [-1.28, 6.32, 9.61], [-1.28, 5.42, 10.87], [-2.55, 4.51, 10.87], [-2.55, 7.22, 12.15], [-1.28, 6.32, 12.15], [-1.28, 5.42, 13.43], [-2.55, 4.51, 13.43], [-2.55, 3.61, 14.7], [-1.28, 6.32, 14.7], [-1.28, 5.42, 15.98], [-2.55, 4.51, 15.98], [-2.56, 3.61, 17.23], [-1.28, 6.32, 17.25], [-1.28, 5.4, 18.53], [-2.55, 4.53, 18.55], [-2.54, 3.47, 19.64], [-1.29, 6.36, 19.74], [-0.0, 3.42, 7.28], [-8.94, 2.76, 7.06], [-8.94, 1.8, 8.28], [-0.0, 0.92, 8.3], [-10.21, 7.22, 9.62], [-8.94, 2.71, 9.61], [-8.94, 1.81, 10.87], [-10.21, 0.9, 10.87], [0.0, 3.61, 12.15], [-8.94, 2.71, 12.15], [-8.94, 1.81, 13.43], [-10.21, 0.9, 13.43], [-10.21, 0.0, 14.7], [-8.94, 2.71, 14.7], [-8.94, 1.81, 15.98], [0.0, 0.9, 15.98], [-0.0, 7.22, 17.24], [-8.94, 2.71, 17.25], [-8.94, 1.79, 18.52], [-0.01, 0.93, 18.53], [-0.02, 7.15, 19.69], [-8.92, 2.76, 19.72], [-0.0, 7.03, 7.28], [-8.94, 6.38, 7.06], [-8.94, 5.41, 8.28], [-0.0, 4.53, 8.3], [-10.21, 3.61, 9.62], [-8.94, 6.32, 9.61], [-8.94, 5.42, 10.87], [-10.21, 4.51, 10.87], [0.0, 7.22, 12.15], [-8.94, 6.32, 12.15], [-8.94, 5.42, 13.43], [-10.21, 4.51, 13.43], [-10.21, 3.61, 14.7], [-8.94, 6.32, 14.7], [-8.94, 5.42, 15.98], [0.0, 4.51, 15.98], [-10.21, 3.61, 17.23], [-8.94, 6.32, 17.26], [-8.94, 5.43, 18.56], [-10.21, 4.54, 18.55], [-10.2, 3.47, 19.6], [-8.95, 6.41, 19.82], [-4.76, 6.12, 31.34], [-3.06, 1.3, 31.3], [-5.62, 1.29, 30.08], [-3.9, 3.72, 30.09], [-3.06, 1.3, 28.57], [-4.76, 6.12, 28.62], [-3.91, 3.71, 27.18], [-5.61, 1.3, 27.17], [-4.76, 6.13, 25.75], [-3.06, 1.32, 25.73], [-5.61, 1.31, 24.34], [-3.91, 3.74, 24.36], [-3.12, 1.43, 22.82], [-4.69, 6.18, 23.0], [-3.8, 4.03, 21.59], [-5.76, 1.12, 21.52], [-8.16, 1.31, 31.34], [-6.46, 3.71, 31.3], [-9.02, 3.7, 30.08], [-7.3, 6.13, 30.09], [-6.46, 3.71, 28.57], [-8.16, 1.3, 28.62], [-7.31, 6.12, 27.18], [-9.02, 3.71, 27.17], [-8.18, 1.3, 25.74], [-6.45, 3.69, 25.75], [-8.98, 3.74, 24.37], [-7.33, 6.05, 24.41], [-6.41, 3.63, 22.86], [-8.18, 1.21, 22.97], [-7.12, 6.01, 21.78], [-9.05, 3.49, 21.73], [-1.35, 3.72, 31.34], [-9.87, 6.12, 31.3], [-2.22, 6.1, 30.08], [-0.5, 1.31, 30.09], [-9.86, 6.12, 28.57], [-1.35, 3.71, 28.62], [-0.5, 1.31, 27.18], [-2.21, 6.11, 27.17], [-1.35, 3.7, 25.74], [-9.87, 6.12, 25.73], [-2.19, 6.17, 24.39], [-0.52, 1.27, 24.31], [-9.79, 6.09, 22.76], [-1.34, 3.76, 22.99], [-0.58, 1.38, 21.55], [-2.14, 6.22, 21.74]], "relaxed_positions_A": [[-7.66, 3.42, 7.28], [-6.38, 2.76, 7.06], [-6.38, 1.8, 8.28], [-7.66, 0.92, 8.3], [-7.66, 7.22, 9.62], [-6.38, 2.71, 9.61], [-6.38, 1.81, 10.87], [-7.66, 0.9, 10.87], [-7.66, 3.61, 12.15], [-6.38, 2.71, 12.15], [-6.38, 1.81, 13.43], [-7.66, 0.9, 13.43], [-7.66, 0.0, 14.7], [-6.38, 2.71, 14.7], [-6.38, 1.81, 15.98], [-7.66, 0.9, 15.98], [-7.65, 7.2, 17.23], [-6.39, 2.71, 17.26], [-6.37, 1.81, 18.56], [-7.65, 0.92, 18.54], [-7.67, 7.07, 19.59], [-6.35, 2.74, 19.84], [-7.66, 7.03, 7.28], [-6.38, 6.38, 7.06], [-6.38, 5.41, 8.28], [-7.66, 4.53, 8.3], [-7.66, 3.61, 9.62], [-6.38, 6.32, 9.61], [-6.38, 5.42, 10.87], [-7.66, 4.51, 10.87], [-7.66, 7.22, 12.15], [-6.38, 6.32, 12.15], [-6.38, 5.42, 13.43], [-7.66, 4.51, 13.43], [-7.66, 3.61, 14.7], [-6.38, 6.32, 14.7], [-6.38, 5.42, 15.98], [-7.66, 4.51, 15.98], [-7.67, 3.61, 17.26], [-6.38, 6.31, 17.25], [-6.38, 5.39, 18.56], [-7.66, 4.52, 18.57], [-7.65, 3.48, 19.71], [-6.39, 6.36, 19.73], [-5.11, 3.42, 7.28], [-3.83, 2.76, 7.06], [-3.83, 1.8, 8.28], [-5.11, 0.92, 8.3], [-5.11, 7.22, 9.62], [-3.83, 2.71, 9.61], [-3.83, 1.81, 10.87], [-5.11, 0.9, 10.87], [-5.11, 3.61, 12.15], [-3.83, 2.71, 12.15], [-3.83, 1.81, 13.43], [-5.11, 0.9, 13.43], [-5.11, 0.0, 14.7], [-3.83, 2.71, 14.7], [-3.83, 1.81, 15.98], [-5.11, 0.9, 15.98], [-5.1, 7.21, 17.25], [-3.83, 2.71, 17.25], [-3.83, 1.78, 18.55], [-5.11, 0.92, 18.53], [-5.12, 7.14, 19.73], [-3.81, 2.73, 19.78], [-5.11, 7.03, 7.28], [-3.83, 6.38, 7.06], [-3.83, 5.41, 8.28], [-5.11, 4.53, 8.3], [-5.11, 3.61, 9.62], [-3.83, 6.32, 9.61], [-3.83, 5.42, 10.87], [-5.11, 4.51, 10.87], [-5.11, 7.22, 12.15], [-3.83, 6.32, 12.15], [-3.83, 5.42, 13.43], [-5.11, 4.51, 13.43], [-5.11, 3.61, 14.7], [-3.83, 6.32, 14.7], [-3.83, 5.42, 15.98], [-5.11, 4.51, 15.98], [-5.11, 3.6, 17.25], [-3.83, 6.31, 17.25], [-3.83, 5.41, 18.57], [-5.1, 4.52, 18.55], [-5.08, 3.48, 19.68], [-3.84, 6.37, 19.77], [-2.55, 3.42, 7.28], [-1.28, 2.76, 7.06], [-1.28, 1.8, 8.28], [-2.55, 0.92, 8.3], [-2.55, 7.22, 9.62], [-1.28, 2.71, 9.61], [-1.28, 1.81, 10.87], [-2.55, 0.9, 10.87], [-2.55, 3.61, 12.15], [-1.28, 2.71, 12.15], [-1.28, 1.81, 13.43], [-2.55, 0.9, 13.43], [-2.55, 0.0, 14.7], [-1.28, 2.71, 14.7], [-1.28, 1.81, 15.98], [-2.55, 0.9, 15.98], [-2.55, 7.21, 17.24], [-1.28, 2.71, 17.25], [-1.27, 1.8, 18.55], [-2.55, 0.92, 18.55], [-2.56, 7.07, 19.62], [-1.25, 2.74, 19.79], [-2.55, 7.03, 7.28], [-1.28, 6.38, 7.06], [-1.28, 5.41, 8.28], [-2.55, 4.53, 8.3], [-2.55, 3.61, 9.62], [-1.28, 6.32, 9.61], [-1.28, 5.42, 10.87], [-2.55, 4.51, 10.87], [-2.55, 7.22, 12.15], [-1.28, 6.32, 12.15], [-1.28, 5.42, 13.43], [-2.55, 4.51, 13.43], [-2.55, 3.61, 14.7], [-1.28, 6.32, 14.7], [-1.28, 5.42, 15.98], [-2.55, 4.51, 15.98], [-2.56, 3.6, 17.25], [-1.28, 6.31, 17.25], [-1.28, 5.39, 18.56], [-2.55, 4.52, 18.55], [-2.54, 3.48, 19.68], [-1.28, 6.36, 19.75], [-0.0, 3.42, 7.28], [-8.94, 2.76, 7.06], [-8.94, 1.8, 8.28], [-0.0, 0.92, 8.3], [-10.21, 7.22, 9.62], [-8.94, 2.71, 9.61], [-8.94, 1.81, 10.87], [-10.21, 0.9, 10.87], [0.0, 3.61, 12.15], [-8.94, 2.71, 12.15], [-8.94, 1.81, 13.43], [-10.21, 0.9, 13.43], [-10.21, 0.0, 14.7], [-8.94, 2.71, 14.7], [-8.94, 1.81, 15.98], [0.0, 0.9, 15.98], [-0.0, 7.22, 17.25], [-8.94, 2.7, 17.25], [-8.94, 1.78, 18.54], [-0.0, 0.92, 18.53], [-0.02, 7.17, 19.75], [-8.92, 2.74, 19.73], [-0.0, 7.03, 7.28], [-8.94, 6.38, 7.06], [-8.94, 5.41, 8.28], [-0.0, 4.53, 8.3], [-10.21, 3.61, 9.62], [-8.94, 6.32, 9.61], [-8.94, 5.42, 10.87], [-10.21, 4.51, 10.87], [0.0, 7.22, 12.15], [-8.94, 6.32, 12.15], [-8.94, 5.42, 13.43], [-10.21, 4.51, 13.43], [-10.21, 3.61, 14.7], [-8.94, 6.32, 14.7], [-8.94, 5.42, 15.98], [0.0, 4.51, 15.98], [-10.21, 3.6, 17.24], [-8.94, 6.32, 17.26], [-8.94, 5.42, 18.59], [-10.21, 4.53, 18.56], [-10.2, 3.47, 19.64], [-8.94, 6.4, 19.82], [-4.69, 6.15, 31.33], [-2.99, 1.33, 31.3], [-5.55, 1.31, 30.07], [-3.83, 3.75, 30.08], [-2.99, 1.33, 28.56], [-4.69, 6.14, 28.62], [-3.83, 3.74, 27.17], [-5.54, 1.32, 27.17], [-4.69, 6.15, 25.75], [-2.99, 1.35, 25.71], [-5.54, 1.34, 24.33], [-3.84, 3.76, 24.32], [-3.06, 1.45, 22.83], [-4.64, 6.2, 22.95], [-3.72, 4.07, 21.53], [-5.71, 1.12, 21.51], [-8.09, 1.33, 31.33], [-6.39, 3.73, 31.3], [-8.95, 3.72, 30.07], [-7.23, 6.15, 30.08], [-6.39, 3.73, 28.56], [-8.09, 1.33, 28.62], [-7.24, 6.14, 27.17], [-8.94, 3.73, 27.17], [-8.11, 1.32, 25.75], [-6.37, 3.71, 25.73], [-8.9, 3.77, 24.35], [-7.25, 6.09, 24.39], [-6.36, 3.65, 22.89], [-8.11, 1.24, 22.99], [-7.08, 6.02, 21.74], [-9.01, 3.5, 21.7], [-1.28, 3.74, 31.33], [-9.79, 6.14, 31.3], [-2.14, 6.13, 30.07], [-0.43, 1.34, 30.08], [-9.79, 6.14, 28.56], [-1.28, 3.73, 28.62], [-0.43, 1.33, 27.17], [-2.14, 6.14, 27.17], [-1.27, 3.73, 25.75], [-9.81, 6.14, 25.72], [-2.13, 6.2, 24.37], [-0.46, 1.3, 24.31], [-9.72, 6.11, 22.84], [-1.28, 3.77, 22.97], [-0.47, 1.36, 21.52], [-2.07, 6.22, 21.73]], "largest_force_eV_per_A": 0.2}, "run_times": ["structure search with the learned potential PET-MAD and D3 (224 atoms): 1,020 s on 16 vCPUs (AMD EPYC).", "r²SCAN+rVV10 potentials and edges of a bulk crystal in our DFT code (2 atoms): 5 s on 16 vCPUs (AMD EPYC).", "HSE06 band edges of a bulk crystal in our DFT code (2 atoms): 6 s on 16 vCPUs (AMD EPYC).", "r²SCAN+rVV10 relaxation of a slab in our DFT code, 9 runs (48 to 224 atoms): 33 to 1,977 s each on 16 vCPUs (AMD EPYC, Intel Xeon).", "r²SCAN+rVV10 single point of a slab in our DFT code, 7 runs (48 to 224 atoms): 83 to 861 s each on 16 vCPUs (Intel Xeon)."]}